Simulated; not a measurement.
{"material": "P4₂/mnm MgH₂(110) on F-43m LuNiSb(110)", "family": "junctions of semiconductors and insulators", "design": {"substrate": "LuNiSb", "film": "MgH2", "fit": 1}, "method": "One abrupt interface between two stoichiometric slabs in vacuum, at 0 K, with the film strained to the substrate. Indices are on the axes of each space group's standard setting. Each crystal was relaxed beforehand in r²SCAN+rVV10 in VASP. The learned potential PET-MAD ranked its faces and endings, and with D3 chose the arrangement, and but for magnetic metals and some other magnets set the film's thinning and inner displacements and each slab's far face, which DFT holds as they are. r²SCAN+rVV10 in our DFT code (PAW, 480 eV, dipole correction) relaxed up to 6 Å on each side of the interface, and the same atoms of each slab alone, for up to three pairs of endings. The values are those of the pair with the highest work of separation less the cost of its two cuts, which is the potential's less what the bare slabs gain in DFT. Band edges are those of the unstrained bulk crystals in HSE06, plus any spin–orbit shift from r²SCAN in VASP, lined up by the atoms' potentials in each slab's middle, and followed to the interface along any field there.", "check_against_measurements": {"summary": "The valence offsets were compared with published measurements on 103 pairs, whatever face was measured, and the conduction offsets on 40, many of them derived from measured gaps. They were 0.91 and 0.93 eV off (root mean square). Half of the valence offsets were within 0.38 eV, but 19 missed by over 1 eV, and the worst by 3.9 eV. Sorted afterwards, those with a face that is said to be made neutral by a partly filled plane, or with a warning of a field, did no better than predicting no change, and those with a gap of over 6 eV were about 1.2 eV off. The work and the dipole are unchecked. About a fifth of the library was added after this comparison: most of its magnets, ordered alloys and semimetals, every crystal of over 24 atoms, and those with Pr, Nd or a noble gas.", "properties": {"valence offset": {"bar": "missed, with a mean error in a change of 0.92 eV, against a bar of 0.35 and 1.76 for predicting no change", "least_change_taken_as_resolved": "0.95 eV"}, "conduction offset": {"bar": "missed, with a mean error in a change of 0.70 eV, against a bar of 0.35 and 1.42 for predicting no change", "least_change_taken_as_resolved": "0.95 eV"}}}, "known_limit": "Where our DFT code holds a lanthanide's 4f shell in the core, it uses pslibrary's PAW files with an added f projector. That projector was set by agreement with VASP, so a repeat in VASP isn't wholly independent.", "warnings": ["The 4f electrons of Lu are held in the core, as for a trivalent atom, by pslibrary's PAW files with an added f projector that was set by agreement with VASP.", "Nothing tests how far the two crystals would react in time, or whether this interface could be grown. Other faces, endings or oxygen contents can give very different values."], "substrate": {"formula": "LuNiSb", "space_group": "F-43m", "lattice_lengths_A": [6.199, 6.199, 6.199], "face": "(110)", "cells_in_the_ending": 1, "outer_planes_before_relaxing": "LuNiSb, LuNiSb at 2.2 Å", "on_the_relaxed_bare_face": "each element's outermost atom lies at a depth of 0.0 Å for Sb, 0.1 Å for Lu and 0.3 Å for Ni", "hse06_gap_eV": 0.34, "r2scan_rvv10_gap_without_spin_orbit_coupling_eV": 0.32, "spin_orbit_coupling_included": true, "bare_ionisation_energy_eV": 3.83, "bare_electron_affinity_eV": 3.48}, "film": {"formula": "MgH2", "space_group": "P4_2/mnm", "lattice_lengths_A": [4.468, 4.468, 2.988], "face": "(110)", "cells_in_the_ending": 1, "outer_planes_before_relaxing": "H, Mg₂H₂ at 1.2 Å, H at 2.5 Å", "on_the_relaxed_bare_face": "each element's outermost atom lies at a depth of 0.0 Å for H and 1.1 Å for Mg", "note": "The lattice lengths are the unstrained crystal's, and the bare levels the strained film's.", "hse06_gap_eV": 4.88, "r2scan_rvv10_gap_without_spin_orbit_coupling_eV": 4.37, "spin_orbit_coupling_included": false, "bare_ionisation_energy_eV": 7.33, "bare_electron_affinity_eV": 2.45}, "fit": "3 cells of MgH₂(110) on 2 of LuNiSb(110), with [1-10] along [001], in 54.3 Å² and 174 atoms; the film is strained by −1.9% and −2.2% in the plane and +0.6% along its normal", "values": {"valence_offset_eV": -3.62, "conduction_offset_eV": 0.92, "work_of_separation_J_per_m2": 1.53, "shortest_distance_across_A": 1.6, "interface_dipole_eV": -0.11, "alignment": "straddling (type I), with the lower conduction edge in LuNiSb and the higher valence edge in LuNiSb"}, "standard_errors": {}, "definitions": {"valence_offset_eV": "The film's valence edge less the substrate's.", "conduction_offset_eV": "The film's conduction edge less the substrate's.", "work_of_separation_J_per_m2": "The energy to part the interface into two relaxed slabs, with the film still strained.", "shortest_distance_across_A": "The shortest distance between an atom of the substrate and one of the film.", "interface_dipole_eV": "How far joining raises the film's levels against the substrate's, from where a common vacuum level puts them."}, "search": ["the learned potential PET-MAD, with D3's dispersion, relaxed 32 placings, and has a work of separation of 1.60 J/m² for this one", "LuNiSb ends, before relaxing and in one cell of its face, in LuNiSb, LuNiSb at 2.2 Å", "MgH₂ ends, before relaxing and in one cell of its face, in H, Mg₂H₂ at 1.2 Å, H at 2.5 Å"], "other_endings": [], "bonding": "shortest distance across 1.60 Å (H–Ni, the film's atom first); contacts within 1.17 times their covalent radii and 0.7 Å of both atoms' shortest: H–Ni 3.7 per nm² at 1.60–1.61 Å, H–Lu 7.4 per nm² at 1.97–2.34 Å, Mg–Sb 5.5 per nm² at 2.93–3.14 Å", "structure": {"cell_A": [[0.0, 6.199, 0.0], [-8.766, 0.0, 0.0], [0.0, 0.0, 56.0]], "symbols": "Lu Ni Sb Lu Ni Sb Lu Ni Sb Lu Ni Sb Lu Ni Sb Lu Ni Sb Lu Ni Sb Lu Ni Sb Lu Ni Sb Lu Ni Sb Lu Ni Sb Lu Ni Sb Lu Ni Sb Lu Ni Sb Lu Ni Sb Lu Ni Sb Lu Ni Sb Lu Ni Sb Lu Ni Sb Lu Ni Sb Lu Ni Sb Lu Ni Sb H Mg Mg H H H H Mg Mg H H H H Mg Mg H H H H Mg Mg H H H H Mg Mg H H H H Mg Mg H H H H Mg Mg H H H H Mg Mg H H H H Mg Mg H H H H Mg Mg H H H H Mg Mg H H H H Mg Mg H H H H Mg Mg H H H H Mg Mg H H H H Mg Mg H H H H Mg Mg H H H H Mg Mg H H H H Mg Mg H H H", "substrate_atoms": 66, "positions_from_the_learned_potential_A": [[-4.38, 0.01, 7.13], [-2.19, 4.6, 7.28], [-4.38, 3.12, 7.04], [-2.19, 3.09, 9.31], [-4.38, 1.53, 9.34], [-2.19, 0.01, 9.32], [-4.38, 6.19, 11.52], [-2.19, 4.65, 11.51], [-4.38, 3.09, 11.52], [-2.19, 3.1, 13.7], [-4.38, 1.55, 13.7], [-2.19, 0.0, 13.7], [-4.38, 6.2, 15.9], [-2.19, 4.65, 15.9], [-4.38, 3.1, 15.9], [-2.19, 3.1, 18.09], [-4.38, 1.55, 18.09], [-2.19, 0.0, 18.09], [-4.38, 0.0, 20.28], [-2.19, 4.65, 20.28], [-4.38, 3.1, 20.28], [-2.19, 3.1, 22.47], [-4.38, 1.55, 22.47], [-2.19, 0.0, 22.47], [-4.38, 6.19, 24.66], [-2.19, 4.65, 24.66], [-4.38, 3.09, 24.66], [-2.18, 3.11, 26.85], [-4.38, 1.54, 26.82], [-2.19, 0.02, 26.87], [-4.38, 0.11, 29.11], [-2.24, 4.71, 29.02], [-4.38, 3.11, 28.97], [-8.77, 0.01, 7.13], [-6.57, 4.6, 7.28], [-0.0, 3.12, 7.04], [-6.57, 3.09, 9.31], [-0.0, 1.53, 9.34], [-6.57, 0.01, 9.32], [-0.0, 6.19, 11.52], [-6.57, 4.65, 11.51], [-0.0, 3.09, 11.52], [-6.57, 3.1, 13.7], [0.0, 1.55, 13.7], [-6.57, 0.0, 13.7], [0.0, 6.2, 15.9], [-6.57, 4.65, 15.9], [0.0, 3.1, 15.9], [-6.57, 3.1, 18.09], [0.0, 1.55, 18.09], [-6.57, 0.0, 18.09], [0.0, 0.0, 20.28], [-6.57, 4.65, 20.28], [0.0, 3.1, 20.28], [-6.57, 3.1, 22.47], [0.0, 1.55, 22.47], [-6.57, 0.0, 22.47], [-8.77, 6.2, 24.67], [-6.58, 4.65, 24.66], [-0.0, 3.1, 24.65], [-6.58, 3.12, 26.85], [-0.0, 1.56, 26.83], [-6.58, 0.02, 26.88], [-0.02, 0.1, 29.13], [-6.52, 4.71, 29.01], [-8.76, 3.2, 28.99], [-5.79, 2.06, 48.96], [-5.8, 5.15, 47.46], [-7.25, 2.05, 47.84], [-7.26, 3.98, 47.69], [-7.26, 0.12, 47.71], [-5.8, 2.05, 46.41], [-5.8, 5.16, 45.62], [-5.8, 2.06, 44.49], [-7.26, 5.16, 44.38], [-7.26, 0.83, 44.41], [-7.26, 3.28, 44.42], [-5.8, 5.16, 43.19], [-5.8, 2.06, 42.5], [-5.8, 5.16, 41.26], [-7.26, 2.06, 41.26], [-7.26, 3.95, 41.26], [-7.26, 0.18, 41.26], [-5.8, 2.06, 40.01], [-5.8, 5.16, 39.32], [-5.8, 2.06, 38.08], [-7.26, 5.16, 38.08], [-7.26, 0.85, 38.08], [-7.26, 3.28, 38.08], [-5.8, 5.16, 36.83], [-5.8, 2.06, 36.15], [-5.81, 5.18, 34.98], [-7.26, 2.05, 34.92], [-7.25, 3.94, 34.82], [-7.26, 0.17, 34.96], [-5.8, 1.91, 33.59], [-5.81, 5.42, 33.01], [-5.82, 2.21, 31.67], [-7.27, 5.32, 31.89], [-7.32, 1.03, 31.42], [-7.19, 3.44, 31.99], [-5.97, 5.38, 30.37], [-8.71, 2.06, 48.96], [-8.72, 5.15, 47.46], [-1.41, 2.05, 47.84], [-1.41, 3.98, 47.69], [-1.41, 0.12, 47.71], [-8.72, 2.05, 46.41], [-8.72, 5.16, 45.62], [-8.72, 2.06, 44.49], [-1.42, 5.16, 44.38], [-1.42, 0.83, 44.41], [-1.42, 3.28, 44.42], [-8.72, 5.16, 43.19], [-8.72, 2.06, 42.5], [-8.72, 5.16, 41.26], [-1.42, 2.06, 41.26], [-1.42, 3.95, 41.26], [-1.42, 0.18, 41.26], [-8.72, 2.06, 40.01], [-8.72, 5.16, 39.32], [-8.72, 2.06, 38.08], [-1.42, 5.16, 38.08], [-1.42, 0.85, 38.08], [-1.42, 3.28, 38.08], [-8.72, 5.16, 36.83], [-8.72, 2.06, 36.15], [-8.72, 5.16, 34.98], [-1.42, 2.05, 34.91], [-1.43, 3.94, 34.82], [-1.42, 0.17, 34.96], [-8.72, 1.98, 33.65], [-8.72, 5.33, 33.11], [-8.72, 2.33, 31.82], [-1.41, 5.3, 31.9], [-1.35, 1.01, 31.39], [-1.49, 3.42, 32.0], [-8.72, 5.29, 30.84], [-2.87, 2.06, 48.96], [-2.87, 5.15, 47.46], [-4.33, 2.05, 47.84], [-4.33, 3.98, 47.69], [-4.33, 0.12, 47.71], [-2.88, 2.05, 46.41], [-2.88, 5.16, 45.62], [-2.88, 2.06, 44.49], [-4.34, 5.16, 44.38], [-4.34, 0.83, 44.41], [-4.34, 3.28, 44.42], [-2.88, 5.16, 43.19], [-2.88, 2.06, 42.5], [-2.88, 5.16, 41.26], [-4.34, 2.06, 41.26], [-4.34, 3.95, 41.26], [-4.34, 0.18, 41.26], [-2.88, 2.06, 40.01], [-2.88, 5.16, 39.32], [-2.88, 2.06, 38.08], [-4.34, 5.16, 38.08], [-4.34, 0.85, 38.08], [-4.34, 3.28, 38.08], [-2.88, 5.16, 36.83], [-2.88, 2.06, 36.15], [-2.87, 5.18, 34.98], [-4.34, 2.05, 34.88], [-4.34, 3.95, 34.76], [-4.34, 0.17, 34.94], [-2.87, 1.9, 33.57], [-2.87, 5.42, 33.01], [-2.86, 2.2, 31.63], [-4.34, 5.12, 31.98], [-4.35, 0.78, 31.3], [-4.33, 3.3, 32.08], [-2.75, 5.38, 30.38]], "relaxed_positions_A": [[-4.38, 0.01, 7.13], [-2.19, 4.6, 7.28], [-4.38, 3.12, 7.04], [-2.19, 3.09, 9.31], [-4.38, 1.53, 9.34], [-2.19, 0.01, 9.32], [-4.38, 6.19, 11.52], [-2.19, 4.65, 11.51], [-4.38, 3.09, 11.52], [-2.19, 3.1, 13.7], [-4.38, 1.55, 13.7], [-2.19, 0.0, 13.7], [-4.38, 6.2, 15.9], [-2.19, 4.65, 15.9], [-4.38, 3.1, 15.9], [-2.19, 3.1, 18.09], [-4.38, 1.55, 18.09], [-2.19, 0.0, 18.09], [-4.38, 0.0, 20.28], [-2.19, 4.65, 20.28], [-4.38, 3.1, 20.28], [-2.19, 3.1, 22.47], [-4.38, 1.55, 22.47], [-2.19, 0.0, 22.47], [-4.38, 6.18, 24.64], [-2.19, 4.64, 24.66], [-4.38, 3.08, 24.66], [-2.17, 3.09, 26.84], [-4.38, 1.52, 26.82], [-2.22, -0.01, 26.85], [-4.38, 0.08, 29.09], [-2.25, 4.65, 29.05], [-4.38, 3.08, 28.97], [-8.77, 0.01, 7.13], [-6.57, 4.6, 7.28], [-0.0, 3.12, 7.04], [-6.57, 3.09, 9.31], [-0.0, 1.53, 9.34], [-6.57, 0.01, 9.32], [-0.0, 6.19, 11.52], [-6.57, 4.65, 11.51], [-0.0, 3.09, 11.52], [-6.57, 3.1, 13.7], [0.0, 1.55, 13.7], [-6.57, 0.0, 13.7], [0.0, 6.2, 15.9], [-6.57, 4.65, 15.9], [0.0, 3.1, 15.9], [-6.57, 3.1, 18.09], [0.0, 1.55, 18.09], [-6.57, 0.0, 18.09], [0.0, 0.0, 20.28], [-6.57, 4.65, 20.28], [0.0, 3.1, 20.28], [-6.57, 3.1, 22.47], [0.0, 1.55, 22.47], [-6.57, 0.0, 22.47], [-8.76, 6.18, 24.66], [-6.57, 4.64, 24.66], [0.0, 3.09, 24.65], [-6.59, 3.09, 26.84], [0.0, 1.53, 26.81], [-6.54, -0.01, 26.85], [0.0, -0.04, 28.95], [-6.51, 4.66, 29.04], [-8.76, 3.09, 29.03], [-5.8, 2.11, 49.03], [-5.8, 5.19, 47.54], [-7.26, 2.09, 47.92], [-7.27, 4.02, 47.77], [-7.27, 0.16, 47.79], [-5.81, 2.09, 46.49], [-5.81, 5.2, 45.7], [-5.81, 2.1, 44.57], [-7.27, 5.2, 44.45], [-7.27, 0.88, 44.49], [-7.27, 3.32, 44.5], [-5.81, 5.2, 43.27], [-5.81, 2.1, 42.58], [-5.81, 5.2, 41.34], [-7.27, 2.1, 41.34], [-7.27, 3.99, 41.34], [-7.27, 0.22, 41.34], [-5.81, 2.1, 40.09], [-5.81, 5.2, 39.4], [-5.81, 2.1, 38.16], [-7.27, 5.2, 38.16], [-7.27, 0.89, 38.16], [-7.27, 3.32, 38.16], [-5.81, 5.2, 36.91], [-5.81, 2.1, 36.22], [-5.82, 5.23, 35.01], [-7.26, 2.11, 34.95], [-7.26, 4.0, 34.94], [-7.27, 0.23, 35.03], [-5.8, 2.02, 33.67], [-5.83, 5.37, 33.06], [-5.82, 2.28, 31.64], [-7.28, 5.32, 31.84], [-7.2, 1.05, 31.69], [-7.25, 3.44, 32.04], [-5.99, 5.43, 30.35], [-8.72, 2.11, 49.03], [-8.73, 5.19, 47.54], [-1.42, 2.09, 47.92], [-1.42, 4.02, 47.77], [-1.42, 0.16, 47.79], [-8.73, 2.09, 46.49], [-8.73, 5.2, 45.7], [-8.73, 2.1, 44.57], [-1.43, 5.2, 44.45], [-1.43, 0.88, 44.49], [-1.43, 3.32, 44.5], [-8.73, 5.2, 43.27], [-8.73, 2.1, 42.58], [-8.73, 5.2, 41.34], [-1.43, 2.1, 41.34], [-1.43, 3.99, 41.34], [-1.43, 0.22, 41.34], [-8.73, 2.1, 40.09], [-8.73, 5.2, 39.4], [-8.73, 2.1, 38.16], [-1.43, 5.2, 38.16], [-1.43, 0.89, 38.16], [-1.43, 3.32, 38.16], [-8.73, 5.2, 36.91], [-8.73, 2.1, 36.22], [-8.73, 5.22, 35.0], [-1.44, 2.11, 34.95], [-1.44, 4.0, 34.94], [-1.43, 0.23, 35.03], [-8.73, 2.04, 33.73], [-8.74, 5.35, 33.11], [-8.74, 2.21, 31.83], [-1.43, 5.32, 31.85], [-1.51, 1.05, 31.68], [-1.45, 3.44, 32.05], [-8.74, 5.77, 30.88], [-2.88, 2.11, 49.03], [-2.88, 5.19, 47.54], [-4.34, 2.09, 47.92], [-4.34, 4.02, 47.77], [-4.34, 0.16, 47.79], [-2.89, 2.09, 46.49], [-2.89, 5.2, 45.7], [-2.89, 2.1, 44.57], [-4.35, 5.2, 44.45], [-4.35, 0.88, 44.49], [-4.35, 3.32, 44.5], [-2.89, 5.2, 43.27], [-2.89, 2.1, 42.58], [-2.89, 5.2, 41.34], [-4.35, 2.1, 41.34], [-4.35, 3.99, 41.34], [-4.35, 0.22, 41.34], [-2.89, 2.1, 40.09], [-2.89, 5.2, 39.4], [-2.89, 2.1, 38.16], [-4.35, 5.2, 38.16], [-4.35, 0.89, 38.16], [-4.35, 3.32, 38.16], [-2.89, 5.2, 36.91], [-2.89, 2.1, 36.22], [-2.88, 5.23, 35.01], [-4.35, 2.1, 34.93], [-4.35, 4.01, 34.89], [-4.35, 0.22, 35.02], [-2.9, 2.03, 33.67], [-2.88, 5.37, 33.06], [-2.88, 2.29, 31.61], [-4.35, 5.18, 31.98], [-4.36, 0.8, 31.32], [-4.35, 3.35, 32.12], [-2.74, 5.44, 30.35]], "largest_force_eV_per_A": 0.026}, "run_times": ["structure search with the learned potential PET-MAD and D3 (174 atoms): 191 s on 16 vCPUs (AMD EPYC).", "r²SCAN+rVV10 potentials and edges of a bulk crystal in our DFT code (3 atoms): 5 s on 16 vCPUs (AMD EPYC).", "HSE06 band edges of a bulk crystal in our DFT code (3 atoms): 75 s on 16 vCPUs (AMD EPYC).", "r²SCAN+rVV10 potentials and edges of a bulk crystal in our DFT code (6 atoms): 4 s on 16 vCPUs (AMD EPYC).", "HSE06 band edges of a bulk crystal in our DFT code (6 atoms): 4 s on 16 vCPUs (AMD EPYC).", "r²SCAN+rVV10 relaxation of a slab in our DFT code, 4 runs (66 to 174 atoms): 476 to 5,594 s each on 16 vCPUs (AMD EPYC, Intel Xeon).", "r²SCAN+rVV10 single point of a slab in our DFT code, 2 runs (66 to 174 atoms): 447 to 2,977 s each on 16 vCPUs (AMD EPYC, Intel Xeon).", "r²SCAN+rVV10 relaxation of a slab in our DFT code (108 atoms): 80 s on 16 vCPUs (Intel Xeon).", "r²SCAN+rVV10 single point of a slab in our DFT code (108 atoms): 45 s on 16 vCPUs (Intel Xeon)."]}